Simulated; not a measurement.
{"formula": "Pb2Gd2O7", "space_group": "Fd-3m", "property": "effective masses", "method": {"name": "r²SCAN without spin–orbit coupling or phonons, as the bare bands' conductivity masses, averaged over each edge's carriers at 300 K", "program": "The DFT code and BoltzTraP2 26.3.1", "known_error": "We have no test on magnets, whose masses depend strongly on the functional."}, "notes": ["The distance to the next band is the least at one k-point, among the states within 0.1 eV of the edge.", "Spin–orbit coupling on its heavy atoms can change the masses markedly.", "The moments are held in their order, which a real crystal may have lost at 300 K. Another order, even of nearly the same energy, can halve or double a heavy mass.", "The remaining notes are on the crystal's structure and ground state.", "The gap in r²SCAN is typically 20 to 30% too narrow, by our tests.", "r²SCAN can choose the wrong magnetic order, or give one to a crystal that really has none."], "structure": {"origin_choice": 2, "cell": {"a": 10.748}, "sites": [["Pb", "16c", 0, 0, 0], ["Gd", "16d", 0.5, 0.5, 0.5], ["O", "8b", 0.375, 0.375, 0.375], ["O", "48f", 0.3455, 0.125, 0.125]], "relaxed_in": "r²SCAN", "starting_structure": "a guess, made by putting other elements into another crystal's structure, and relaxing or resizing it with learned potentials"}, "values": {"electron_mass_mₑ": 0.34, "electron_density_of_states_mass_mₑ": 0.33, "effective_density_of_conduction_states_at_300_K_per_cm3": 4.7e+18, "conduction_bottom_at": "Γ", "distance_to_the_next_conduction_band_of_its_spin_eV": 2.16, "hole_mass_mₑ": 2.3, "hole_density_of_states_mass_mₑ": 5.1, "effective_density_of_valence_states_at_300_K_per_cm3": 2.9e+20, "valence_top_at": "Γ", "distance_to_the_next_valence_band_of_its_spin_eV": 0.0}, "ground_state": {"method": "r²SCAN", "program": "dft", "energy_above_hull_meV_per_atom": 0, "magnetic_order": "antiferromagnetic"}, "notes_on_the_results": {"notes": ["Two bands of one spin meet at the valence top, to within 5 meV."]}, "run_times": {"this_property": ["r²SCAN single point with band energies, 6 runs (22 atoms, 5×5×5 k-mesh, spin-polarised): from 27 s (bands at 46 k-points) to 1.9 min (bands at 320 k-points) on 16 vCPUs (Intel Xeon), summing to 6.6 min.", "BoltzTraP2, band interpolation and Boltzmann transport (22 atoms, 10 bands, 669 irreducible k-points): 25 s on 4 vCPUs (AMD EPYC).", "Together these used 1.8 vCPU-hours."]}}